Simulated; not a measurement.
{"formula": "Ca2Ag2In", "space_group": "C2/c", "property": "plasma frequency and Fermi velocity", "method": {"name": "r²SCAN", "program": "The DFT code and BoltzTraP2 26.3.1", "known_error": "In our tests on 28 metals, its plasma frequencies missed the measured ones by 13% in the median and were mostly too high, most of all in the magnets Fe and FeSn, at 1.7 and 2.6 times the measured."}, "notes": ["BoltzTraP2 interpolated the bands from 1651 irreducible k-points. The sums over the Fermi surface are at 300 K, without spin–orbit coupling. The plasma frequency is Drude's, unscreened. All electrons are taken to have one mean free path λ, which isn't calculated. Correlations that make electrons heavier are left out."], "caution": "The crystal's structure or ground state is in some doubt; see the notes after the results.", "values": {"plasma_frequency_eV": 3.73, "rms_fermi_velocity_1e5_m_per_s": 5.12, "resistivity_times_mean_free_path_1e-16_ohm_m2": 20.0, "lowest_plasma_frequency_eV": 3.04, "highest_plasma_frequency_eV": 4.42, "resistivity_times_mean_free_path_along_best_axis_1e-16_ohm_m2": 15.5, "resistivity_times_mean_free_path_along_worst_axis_1e-16_ohm_m2": 26.7}, "structure": {"cell": {"a": 10.307, "b": 5.882, "c": 8.551, "beta": 104.92}, "sites": [["Ca", "8f", 0.1509, 0.1458, 0.1493], ["Ag", "8f", 0.1322, 0.3648, 0.4948], ["In", "4e", 0, 0.6801, 0.25]], "relaxed_in": "r²SCAN", "starting_structure": "a guess, made by putting other elements into another crystal's structure, and relaxing or resizing it with learned potentials"}, "ground_state": {"method": "r²SCAN", "program": "dft", "energy_above_hull_meV_per_atom": 0, "magnetic_order": "none"}, "notes_on_the_results": {"notes": ["The plasma frequency is 4.42 eV at 9° from c, 3.60 along b and 3.04 at 9° from the normal to the bc plane, with a root mean square of 3.73. On their own k-mesh, these sums have 0.51 states per eV and atom at the Fermi level.", "The resistivity times λ is 15.5 × 10⁻¹⁶ Ω m² at 8° from c, 20.8 along b and 26.7 at 8° from the normal to the bc plane, with a harmonic mean of 20.0.", "The remaining notes are on the crystal's structure and ground state.", "Learned potentials relaxed some other structures of this formula and put them higher, and DFT didn't calculate them, so one may still be lower."]}, "run_times": {"this_property": ["r²SCAN single point with band energies, 8 runs (10 atoms, 192 k-points): from 12 s (bands at 88 k-points) to 32 s (bands at 320 k-points) on 16 vCPUs (AMD EPYC), summing to 3.5 min.", "BoltzTraP2, band interpolation and Boltzmann transport, 4 runs (10 atoms): from 3 s (4 bands, 88 irreducible k-points) to 16 s (4 bands, 1,651 irreducible k-points) on 4 vCPUs (AMD EPYC), summing to 29 s.", "Together these used 58 vCPU-minutes."]}}